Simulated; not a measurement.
{"material": "Im-3m Nb(110) on Pbcn MgNb₂O₆(100)", "family": "metals on semiconductors and insulators", "design": {"substrate": "MgNb2O6", "film": "Nb", "fit": 1}, "method": "One abrupt interface between two stoichiometric slabs in vacuum, at 0 K, with the film strained to the substrate. Indices are on the axes of each space group's standard setting. Each crystal was relaxed beforehand in r²SCAN+rVV10 in VASP. The learned potential PET-MAD ranked its faces and endings, and with D3 chose the arrangement, and but for magnetic metals and some other magnets set the film's thinning and inner displacements and each slab's far face, which DFT holds as they are. r²SCAN+rVV10 in our DFT code (PAW, 480 eV, dipole correction) relaxed up to 6 Å on each side of the interface, and the same atoms of each slab alone, for up to three pairs of endings. The values are those of the pair with the highest work of separation less the cost of its two cuts, which is the potential's less what the bare slabs gain in DFT. Band edges are those of the unstrained bulk crystals in HSE06, plus any spin–orbit shift from r²SCAN in VASP, lined up by the atoms' potentials in each slab's middle, and followed to the interface along any field there.", "check_against_measurements": {"summary": "The barriers were compared with published measurements on 249 pairs, whatever face was measured and with a pair's two barriers related by its measured gap, and were 0.45 eV off for electrons and 0.53 for holes (root mean square), with the largest misses on wide gaps. Their differences between two substrates under one metal beat predicting none, though for electrons only narrowly without the gaps of over 5 eV, but those between two metals on one substrate didn't: they were 0.44 eV off against 0.38, though 70% of those measured at 0.2 eV or more had the right sign. The works were compared with those of 62 pairs, mostly from liquid drops on ceramics or glass and then raised by 28% (the median by which the solid metals' calculated surface energies exceed their liquids' measured surface tensions), and were 0.76 J/m² too high on average, most of all on nitrides, SiC and diamond, and their differences were worse than predicting none (1.04 against 0.54 J/m²). The dipole is unchecked. Where two metals' barriers were calculated to differ by 0.65 eV or more, the measured difference was typically a third of that, so a ranking of metals is the calculation's, and may not hold in real contacts. The 25 electron barriers that were calculated at 0.6 eV or less, with 1.5 eV or more for holes, were 0.5 eV too low on average. About a fifth of the library was added after this comparison: most of its magnets, ordered alloys and semimetals, every crystal of over 24 atoms, and those with Pr, Nd or a noble gas. Eleven electron barriers with those metals, seven of them Cr's, were then 0.77 eV off, or 0.43 without Cr on BN, which was 2.2 eV too low. Three more were stopped unfinished.", "properties": {"electron barrier": {"bar": "missed, with an error in a change of substrate of 0.63 eV, against a bar of 0.40 and 1.31 for predicting no change", "least_change_taken_as_resolved": "0.65 eV"}, "hole barrier": {"bar": "missed, with an error in a change of substrate of 0.80 eV, against a bar of 0.40 and 1.71 for predicting no change", "least_change_taken_as_resolved": "0.8 eV"}}, "failed": {"a barrier's change between two metals on one substrate": "an error of 0.44 eV, against a bar of 0.40 and 0.38 for predicting no change", "work of separation": "an error in a change of 1.04 J/m², against a bar of 0.45 and 0.54 for predicting no change"}}, "known_limit": "Against measurements of liquid metals on crystals with a gap, this method's works of separation did worse than predicting no change. They are those of ideal, clean faces, and can be many times the measured ones, above all on diamond, SiC and nitrides.", "warnings": ["Only those faces of MgNb₂O₆ that have small cells were tried, so it may have one of lower energy.", "Nothing tests how far the two crystals would react in time, or whether this interface could be grown. Other faces, endings or oxygen contents can give very different values."], "caution": "Some of these results are doubtful; see the notes after them.", "substrate": {"formula": "MgNb2O6", "space_group": "Pbcn", "lattice_lengths_A": [14.157, 5.684, 5.014], "face": "(100)", "cells_in_the_ending": 1, "outer_planes_before_relaxing": "Mg, O₄ at 1.2 Å, Nb₂ at 2.3 Å (the cut goes through a plane of Mg₂, and leaves it partly filled, with Mg)", "on_the_relaxed_bare_face": "each element's outermost atom lies at a depth of 0.0 Å for Mg, 0.4 Å for O and 1.5 Å for Nb", "hse06_gap_eV": 5.18, "r2scan_rvv10_gap_without_spin_orbit_coupling_eV": 4.09, "spin_orbit_coupling_included": true, "bare_ionisation_energy_eV": 6.73, "bare_electron_affinity_eV": 1.55}, "film": {"formula": "Nb", "space_group": "Im-3m", "lattice_lengths_A": [3.294, 3.294, 3.294], "face": "(110)", "cells_in_the_ending": 1, "outer_planes_before_relaxing": "Nb, Nb at 2.3 Å", "note": "The lattice lengths are the unstrained crystal's, and the bare levels the strained film's.", "bare_work_function_eV": 4.66}, "fit": "11 cells of Nb(110) on 3 of MgNb₂O₆(100), with [1-13] along [010], in 85.5 Å² and 217 atoms; the film is strained by +4.0% and −2.6% in the plane and −0.7% along its normal", "values": {"electron_barrier_eV": 0.76, "hole_barrier_eV": 4.42, "work_of_separation_J_per_m2": 2.57, "shortest_distance_across_A": 1.96, "interface_dipole_eV": 2.35}, "standard_errors": {}, "definitions": {"electron_barrier_eV": "The substrate's conduction edge less the Fermi level.", "hole_barrier_eV": "The Fermi level less the substrate's valence edge.", "work_of_separation_J_per_m2": "The energy to part the interface into two relaxed slabs, with the film still strained.", "shortest_distance_across_A": "The shortest distance between an atom of the substrate and one of the film.", "interface_dipole_eV": "How far joining raises the film's levels against the substrate's, from where a common vacuum level puts them."}, "search": ["the learned potential PET-MAD, with D3's dispersion, relaxed 32 placings, and has a work of separation of 2.76 J/m² for this one", "MgNb₂O₆ ends, before relaxing and in one cell of its face, in Mg, O₄ at 1.2 Å, Nb₂ at 2.3 Å (the cut goes through a plane of Mg₂, and leaves it partly filled, with Mg)"], "other_endings": [], "bonding": "shortest distance across 1.96 Å (Nb–O, the film's atom first); contacts within 1.17 times their covalent radii and 0.7 Å of both atoms' shortest: Nb–O 28.1 per nm² at 1.96–2.55 Å", "structure": {"cell_A": [[0.0, 5.684, 0.0], [-15.043, 0.0, 0.0], [0.0, 0.0, 44.8]], "symbols": "Mg O O O O Nb Nb O O O O Nb Nb O O O O Mg Mg O O O O Nb Nb O O O O Nb Nb O O O O Mg Mg O O O O Nb Nb O O O O Nb Nb O O O O Mg Mg O O O O Nb Nb O O O O Nb Nb O O O O Mg Mg O O O O Nb Nb O O O O Nb Nb O O O O Mg Mg O O O O Nb Nb O O O O Nb Nb O O O O Mg Mg O O O O Nb Nb O O O O Nb Nb O O O O Mg Mg O O O O Nb Nb O O O O Nb Nb O O O O Mg Mg O O O O Nb Nb O O O O Nb Nb O O O O Mg Nb Nb Nb Nb Nb Nb Nb Nb Nb Nb Nb Nb Nb Nb Nb Nb Nb Nb Nb Nb Nb Nb Nb Nb Nb Nb Nb Nb Nb Nb Nb Nb Nb Nb Nb Nb Nb Nb Nb Nb Nb Nb Nb Nb Nb Nb Nb Nb Nb Nb Nb Nb Nb Nb Nb", "substrate_atoms": 162, "positions_from_the_learned_potential_A": [[-6.03, 4.14, 7.13], [-6.83, 2.43, 7.47], [-9.36, 3.43, 7.65], [-9.98, 0.31, 7.69], [-7.37, 5.32, 7.75], [-6.32, 1.19, 8.64], [-8.81, 4.66, 8.81], [-7.97, 0.81, 9.88], [-5.46, 4.96, 9.96], [-5.41, 2.15, 10.09], [-7.9, 3.56, 10.13], [-8.8, 1.8, 11.32], [-6.28, 3.89, 11.33], [-7.16, 2.24, 12.24], [-9.67, 3.44, 12.24], [-9.59, 0.64, 12.46], [-7.08, 5.04, 12.46], [-6.27, 0.94, 13.58], [-8.78, 4.75, 13.58], [-5.46, 5.04, 14.7], [-7.96, 0.64, 14.7], [-7.88, 3.44, 14.93], [-5.37, 2.24, 14.93], [-6.26, 3.89, 15.84], [-8.77, 1.79, 15.84], [-9.63, 3.54, 17.04], [-7.12, 2.14, 17.04], [-7.12, 4.98, 17.2], [-9.63, 0.7, 17.2], [-8.77, 4.64, 18.4], [-6.26, 1.05, 18.4], [-5.37, 5.08, 19.32], [-7.88, 0.6, 19.32], [-7.96, 3.49, 19.54], [-5.46, 2.2, 19.54], [-8.78, 1.9, 20.66], [-6.27, 3.78, 20.66], [-7.08, 2.2, 21.78], [-9.59, 3.49, 21.78], [-9.67, 0.6, 22.01], [-7.16, 5.08, 22.01], [-6.35, 1.04, 22.95], [-8.85, 4.74, 22.82], [-7.88, 0.83, 24.22], [-5.19, 5.04, 24.28], [-5.34, 2.12, 24.22], [-7.83, 3.82, 24.35], [-8.76, 2.35, 25.42], [-6.0, 3.61, 25.49], [-6.94, 2.29, 26.73], [-9.38, 3.85, 26.7], [-9.28, 1.05, 26.85], [-6.8, 5.03, 26.65], [-8.48, 5.3, 25.7], [-1.02, 4.14, 7.13], [-1.82, 2.43, 7.47], [-4.35, 3.43, 7.65], [-4.96, 0.31, 7.69], [-2.35, 5.32, 7.75], [-1.31, 1.19, 8.64], [-3.79, 4.66, 8.81], [-2.96, 0.81, 9.88], [-0.44, 4.96, 9.96], [-0.4, 2.15, 10.09], [-2.89, 3.56, 10.13], [-3.78, 1.8, 11.32], [-1.26, 3.89, 11.33], [-2.15, 2.24, 12.24], [-4.65, 3.44, 12.24], [-4.57, 0.64, 12.46], [-2.07, 5.04, 12.46], [-1.25, 0.94, 13.58], [-3.76, 4.75, 13.58], [-0.44, 5.04, 14.7], [-2.95, 0.64, 14.7], [-2.87, 3.44, 14.93], [-0.36, 2.24, 14.93], [-1.24, 3.89, 15.84], [-3.75, 1.79, 15.84], [-4.61, 3.54, 17.04], [-2.1, 2.14, 17.04], [-2.1, 4.98, 17.2], [-4.61, 0.7, 17.2], [-3.75, 4.64, 18.4], [-1.24, 1.05, 18.4], [-0.36, 5.08, 19.32], [-2.87, 0.6, 19.32], [-2.95, 3.49, 19.54], [-0.44, 2.2, 19.54], [-3.76, 1.9, 20.66], [-1.25, 3.78, 20.66], [-2.07, 2.2, 21.78], [-4.57, 3.49, 21.78], [-4.65, 0.6, 22.01], [-2.15, 5.08, 22.01], [-1.34, 1.04, 22.94], [-3.83, 4.73, 22.8], [-2.85, 0.79, 24.22], [-0.21, 5.01, 24.29], [-0.3, 2.11, 24.2], [-2.83, 3.78, 24.33], [-3.7, 2.26, 25.46], [-1.04, 3.56, 25.48], [-1.92, 2.06, 26.65], [-4.34, 3.79, 26.85], [-4.36, 0.9, 26.78], [-1.99, 4.85, 26.93], [-3.5, 5.21, 25.62], [-11.04, 4.14, 7.13], [-11.85, 2.43, 7.47], [-14.38, 3.43, 7.65], [-14.99, 0.31, 7.69], [-12.38, 5.32, 7.75], [-11.34, 1.19, 8.64], [-13.82, 4.66, 8.81], [-12.99, 0.81, 9.88], [-10.47, 4.96, 9.96], [-10.43, 2.15, 10.09], [-12.92, 3.56, 10.13], [-13.81, 1.8, 11.32], [-11.29, 3.89, 11.33], [-12.18, 2.24, 12.24], [-14.68, 3.44, 12.24], [-14.6, 0.64, 12.46], [-12.09, 5.04, 12.46], [-11.28, 0.94, 13.58], [-13.79, 4.75, 13.58], [-10.47, 5.04, 14.7], [-12.98, 0.64, 14.7], [-12.9, 3.44, 14.93], [-10.39, 2.24, 14.93], [-11.27, 3.89, 15.84], [-13.78, 1.79, 15.84], [-14.64, 3.54, 17.04], [-12.13, 2.14, 17.04], [-12.13, 4.98, 17.2], [-14.64, 0.7, 17.2], [-13.78, 4.64, 18.4], [-11.27, 1.05, 18.4], [-10.39, 5.08, 19.32], [-12.9, 0.6, 19.32], [-12.98, 3.49, 19.54], [-10.47, 2.2, 19.54], [-13.79, 1.9, 20.66], [-11.28, 3.78, 20.66], [-12.09, 2.2, 21.78], [-14.6, 3.49, 21.78], [-14.68, 0.6, 22.01], [-12.18, 5.08, 22.01], [-11.38, 1.03, 22.95], [-13.87, 4.72, 22.82], [-12.86, 0.78, 24.27], [-10.24, 5.06, 24.29], [-10.42, 2.16, 24.26], [-12.88, 3.8, 24.37], [-13.74, 2.26, 25.48], [-11.05, 3.66, 25.52], [-11.99, 2.35, 26.95], [-14.45, 3.73, 26.72], [-14.53, 0.87, 26.72], [-11.93, 5.15, 26.94], [-13.56, 5.19, 25.7], [-14.76, 3.37, 37.67], [-14.08, 4.93, 35.45], [-14.76, 3.38, 33.12], [-14.06, 5.04, 30.83], [-14.71, 3.57, 28.75], [-12.03, 3.89, 37.67], [-11.34, 5.44, 35.45], [-12.02, 3.89, 33.12], [-11.32, 5.39, 30.82], [-12.02, 3.81, 28.53], [-13.39, 0.79, 37.67], [-12.71, 2.34, 35.45], [-13.39, 0.79, 33.12], [-12.74, 2.33, 30.84], [-13.38, 0.89, 28.48], [-9.29, 4.41, 37.67], [-8.61, 0.27, 35.45], [-9.29, 4.41, 33.12], [-8.59, 0.21, 30.85], [-9.28, 4.17, 28.74], [-10.66, 1.31, 37.67], [-9.97, 2.86, 35.45], [-10.65, 1.31, 33.12], [-10.0, 2.72, 30.82], [-10.71, 1.05, 28.41], [-6.56, 4.92, 37.67], [-5.87, 0.79, 35.45], [-6.55, 4.93, 33.12], [-5.84, 0.8, 30.8], [-6.6, 4.95, 28.59], [-7.92, 1.82, 37.67], [-7.24, 3.38, 35.45], [-7.92, 1.83, 33.12], [-7.22, 3.3, 30.82], [-7.94, 1.69, 28.47], [-3.82, 5.44, 37.67], [-3.14, 1.31, 35.45], [-3.82, 5.44, 33.12], [-3.14, 1.38, 30.72], [-3.84, 5.49, 28.46], [-5.19, 2.34, 37.67], [-4.5, 3.89, 35.45], [-5.18, 2.34, 33.12], [-4.5, 3.9, 30.76], [-5.17, 2.29, 28.31], [-1.09, 0.27, 37.67], [-0.4, 1.82, 35.45], [-1.08, 0.28, 33.12], [-0.44, 1.9, 30.79], [-1.07, 0.59, 28.26], [-2.45, 2.86, 37.67], [-1.77, 4.41, 35.45], [-2.45, 2.86, 33.12], [-1.78, 4.54, 30.77], [-2.39, 3.1, 28.4]], "relaxed_positions_A": [[-6.03, 4.14, 7.13], [-6.83, 2.43, 7.47], [-9.36, 3.43, 7.65], [-9.98, 0.31, 7.69], [-7.37, 5.32, 7.75], [-6.32, 1.19, 8.64], [-8.81, 4.66, 8.81], [-7.97, 0.81, 9.88], [-5.46, 4.96, 9.96], [-5.41, 2.15, 10.09], [-7.9, 3.56, 10.13], [-8.8, 1.8, 11.32], [-6.28, 3.89, 11.33], [-7.16, 2.24, 12.24], [-9.67, 3.44, 12.24], [-9.59, 0.64, 12.46], [-7.08, 5.04, 12.46], [-6.27, 0.94, 13.58], [-8.78, 4.75, 13.58], [-5.46, 5.04, 14.7], [-7.96, 0.64, 14.7], [-7.88, 3.44, 14.93], [-5.37, 2.24, 14.93], [-6.26, 3.89, 15.84], [-8.77, 1.79, 15.84], [-9.63, 3.54, 17.04], [-7.12, 2.14, 17.04], [-7.12, 4.98, 17.2], [-9.63, 0.7, 17.2], [-8.77, 4.64, 18.4], [-6.26, 1.05, 18.4], [-5.37, 5.08, 19.32], [-7.88, 0.6, 19.32], [-7.96, 3.49, 19.54], [-5.46, 2.2, 19.54], [-8.78, 1.9, 20.66], [-6.27, 3.78, 20.66], [-7.08, 2.2, 21.78], [-9.59, 3.49, 21.78], [-9.67, 0.6, 22.01], [-7.16, 5.08, 22.01], [-6.35, 1.05, 22.97], [-8.84, 4.74, 22.84], [-7.89, 0.85, 24.2], [-5.18, 5.04, 24.28], [-5.38, 2.14, 24.22], [-7.86, 3.85, 24.38], [-8.8, 2.39, 25.45], [-6.01, 3.63, 25.53], [-6.92, 2.33, 26.76], [-9.37, 3.89, 26.74], [-9.29, 1.08, 26.88], [-6.81, 5.12, 26.64], [-8.5, 5.33, 25.71], [-1.02, 4.14, 7.13], [-1.82, 2.43, 7.47], [-4.35, 3.43, 7.65], [-4.96, 0.31, 7.69], [-2.35, 5.32, 7.75], [-1.31, 1.19, 8.64], [-3.79, 4.66, 8.81], [-2.96, 0.81, 9.88], [-0.44, 4.96, 9.96], [-0.4, 2.15, 10.09], [-2.89, 3.56, 10.13], [-3.78, 1.8, 11.32], [-1.26, 3.89, 11.33], [-2.15, 2.24, 12.24], [-4.65, 3.44, 12.24], [-4.57, 0.64, 12.46], [-2.07, 5.04, 12.46], [-1.25, 0.94, 13.58], [-3.76, 4.75, 13.58], [-0.44, 5.04, 14.7], [-2.95, 0.64, 14.7], [-2.87, 3.44, 14.93], [-0.36, 2.24, 14.93], [-1.24, 3.89, 15.84], [-3.75, 1.79, 15.84], [-4.61, 3.54, 17.04], [-2.1, 2.14, 17.04], [-2.1, 4.98, 17.2], [-4.61, 0.7, 17.2], [-3.75, 4.64, 18.4], [-1.24, 1.05, 18.4], [-0.36, 5.08, 19.32], [-2.87, 0.6, 19.32], [-2.95, 3.49, 19.54], [-0.44, 2.2, 19.54], [-3.76, 1.9, 20.66], [-1.25, 3.78, 20.66], [-2.07, 2.2, 21.78], [-4.57, 3.49, 21.78], [-4.65, 0.6, 22.01], [-2.15, 5.08, 22.01], [-1.32, 1.05, 22.97], [-3.82, 4.73, 22.82], [-2.85, 0.78, 24.21], [-0.21, 5.04, 24.28], [-0.33, 2.13, 24.2], [-2.85, 3.75, 24.39], [-3.78, 2.27, 25.48], [-0.97, 3.58, 25.51], [-1.93, 2.13, 26.59], [-4.38, 3.84, 26.86], [-4.32, 0.91, 26.8], [-1.98, 4.84, 27.0], [-3.45, 5.21, 25.65], [-11.04, 4.14, 7.13], [-11.85, 2.43, 7.47], [-14.38, 3.43, 7.65], [-14.99, 0.31, 7.69], [-12.38, 5.32, 7.75], [-11.34, 1.19, 8.64], [-13.82, 4.66, 8.81], [-12.99, 0.81, 9.88], [-10.47, 4.96, 9.96], [-10.43, 2.15, 10.09], [-12.92, 3.56, 10.13], [-13.81, 1.8, 11.32], [-11.29, 3.89, 11.33], [-12.18, 2.24, 12.24], [-14.68, 3.44, 12.24], [-14.6, 0.64, 12.46], [-12.09, 5.04, 12.46], [-11.28, 0.94, 13.58], [-13.79, 4.75, 13.58], [-10.47, 5.04, 14.7], [-12.98, 0.64, 14.7], [-12.9, 3.44, 14.93], [-10.39, 2.24, 14.93], [-11.27, 3.89, 15.84], [-13.78, 1.79, 15.84], [-14.64, 3.54, 17.04], [-12.13, 2.14, 17.04], [-12.13, 4.98, 17.2], [-14.64, 0.7, 17.2], [-13.78, 4.64, 18.4], [-11.27, 1.05, 18.4], [-10.39, 5.08, 19.32], [-12.9, 0.6, 19.32], [-12.98, 3.49, 19.54], [-10.47, 2.2, 19.54], [-13.79, 1.9, 20.66], [-11.28, 3.78, 20.66], [-12.09, 2.2, 21.78], [-14.6, 3.49, 21.78], [-14.68, 0.6, 22.01], [-12.18, 5.08, 22.01], [-11.36, 1.05, 22.97], [-13.85, 4.72, 22.84], [-12.87, 0.8, 24.24], [-10.23, 5.1, 24.29], [-10.46, 2.17, 24.25], [-12.89, 3.82, 24.4], [-13.78, 2.31, 25.51], [-11.04, 3.66, 25.54], [-11.93, 2.38, 26.98], [-14.39, 3.81, 26.75], [-14.52, 0.9, 26.77], [-11.94, 5.22, 27.0], [-13.51, 5.25, 25.72], [-14.71, 3.39, 37.71], [-14.03, 4.94, 35.5], [-14.71, 3.39, 33.16], [-14.03, 5.01, 30.88], [-14.69, 3.53, 28.76], [-11.98, 3.9, 37.71], [-11.29, 5.46, 35.5], [-11.98, 3.91, 33.16], [-11.28, 5.41, 30.88], [-11.97, 3.85, 28.57], [-13.35, 0.8, 37.71], [-12.66, 2.35, 35.5], [-13.34, 0.81, 33.16], [-12.68, 2.35, 30.9], [-13.3, 0.89, 28.51], [-9.24, 4.42, 37.71], [-8.56, 0.29, 35.5], [-9.24, 4.42, 33.16], [-8.54, 0.24, 30.9], [-9.24, 4.24, 28.75], [-10.61, 1.32, 37.71], [-9.93, 2.87, 35.5], [-10.61, 1.32, 33.16], [-9.93, 2.78, 30.89], [-10.69, 1.13, 28.48], [-6.51, 4.94, 37.71], [-5.82, 0.8, 35.5], [-6.51, 4.94, 33.16], [-5.79, 0.8, 30.84], [-6.53, 4.94, 28.57], [-7.88, 1.84, 37.71], [-7.19, 3.39, 35.5], [-7.87, 1.84, 33.16], [-7.16, 3.32, 30.85], [-7.9, 1.7, 28.49], [-3.77, 5.45, 37.71], [-3.09, 1.32, 35.5], [-3.77, 5.46, 33.16], [-3.09, 1.37, 30.81], [-3.77, 5.47, 28.48], [-5.14, 2.35, 37.71], [-4.46, 3.9, 35.5], [-5.14, 2.36, 33.16], [-4.45, 3.9, 30.81], [-5.12, 2.31, 28.35], [-1.04, 0.29, 37.71], [-0.35, 1.84, 35.5], [-1.04, 0.29, 33.16], [-0.39, 1.88, 30.86], [-1.0, 0.52, 28.34], [-2.41, 2.87, 37.71], [-1.72, 4.42, 35.5], [-2.4, 2.87, 33.16], [-1.73, 4.51, 30.82], [-2.33, 3.0, 28.45]], "largest_force_eV_per_A": 0.059}, "notes_on_the_results": {"warnings": ["MgNb₂O₆'s bare levels, and so the dipole, are those of its partly filled plane, and may be far from a real surface's. So may the line-up, where the crystals hardly bond.", "The joined cell has rearranged, moving an atom of Mg in MgNb₂O₆ by 2.2 Å, and another search could end elsewhere."]}, "run_times": ["structure search with the learned potential PET-MAD and D3 (217 atoms): 547 s on 16 vCPUs (Intel Xeon).", "r²SCAN+rVV10 potentials and edges of a bulk crystal in our DFT code (36 atoms): 7 s on 16 vCPUs (AMD EPYC).", "HSE06 band edges of a bulk crystal in our DFT code (36 atoms): 15 s on 60 vCPUs (AMD EPYC).", "r²SCAN+rVV10 relaxation of a slab in our DFT code, 3 runs (55 to 217 atoms): 35 to 1,064 s each on 16 vCPUs (AMD EPYC).", "r²SCAN+rVV10 single point of a slab in our DFT code, 3 runs (55 to 217 atoms): 19 to 521 s each on 16 vCPUs (AMD EPYC)."]}